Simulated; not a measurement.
{"property": "nucleation of a metal on a surface: a small cluster", "metal": "Rh", "atoms": 3, "substrate": "chlorinated monoclinic HfO₂(-111), with 2.3 terminal Cl and 6.9 bridging Cl per nm²", "series": ["Rh clusters on chlorinated monoclinic HfO₂(-111), with 2.3 terminal Cl and 6.9 bridging Cl per nm², by the number of atoms", "Clusters of 3 atoms on chlorinated monoclinic HfO₂(-111), with 2.3 terminal Cl and 6.9 bridging Cl per nm², by the metal", "Clusters of 3 Rh atoms, by the substrate"], "slab": "The slab was cut from the bulk crystal, with 3 trilayers, of which the lowest is held. Some of the top layer's O were each exchanged for two Cl, at places that were sought with the learned potential PET-MAD and ranked in r²SCAN+rVV10. Its back has the same ending, which is held too. Its cell has 120 atoms. Its Cl are crowded, as close as about 3 Å, so a metal that takes one off also releases strain.", "method": "Plane-wave PAW DFT, with a dipole correction, a 2×2 k-mesh and 0.03 eV of Gaussian smearing, from which the energies are extrapolated to none. r²SCAN+rVV10 (cutoff 570 eV) chose the structures. PBEsol (510 eV) and rev-vdW-DF2 (510 eV) relaxed those again wherever they give a value, with no wider search. All are on r²SCAN+rVV10's lattice. In the DFT code each final energy had a search for lower electronic states with collinear spins, which doesn't try every magnetic order. There is no spin–orbit, zero-point or thermal term, and no vibrations were calculated. The free atom is in each method's lowest state, which needn't be the real atom's.", "search": "The learned potentials PET-MAD-S v1.6.0 and PET-OMat-S v1.0.0 (with D3) and a third one relaxed 530 random, grown and altered starts, and any that split or came within 4.3 Å of its periodic image was dropped. r²SCAN+rVV10 at 450 eV on a 1×1 k-mesh shifted off Γ began to relax 8 of their low structures, and went on with 2, of which 1 had the full settings. A potential also chose some of the relaxations' steps, but every structure here ends on DFT's own forces (at most 0.06 eV/Å, or 0.08 in the other relaxed methods).", "definitions": "On the learned potentials most of this metal's clusters break bonds of this surface, so flat and heaped ones aren't compared. The energies are of the lowest structure that was met by relaxing clusters onto the surface, and include any reaction, so the binding against free atoms is only a lower bound. A positive binding is a gain.", "known_errors": "This method missed our own marks against measurements. In r²SCAN+rVV10, dimers' binding on metals had a median error of 47% (0.09 eV; always guessing the measured median gives 34%), too strong in 6 of 14, with the right sign in 10 of 11 changes over 0.1 eV. Lone atoms' binding, nearly all on metals, had a median error of 26% (0.53 eV; always guessing the measured median gives 15%), too strong in 21 of 26, with the right sign in 48 of 62 changes over 0.1 eV. Whether the flat cluster of six is the lower gave the observed wetting in 50 of 59 pairs, and wrongly said 'wets' in 9 and 'does not wet' in 0, while guessing that metals alone are wetted gets 50. No nitride, silica or passivated face was among these. A search of twice the effort from another seed, on 5 random pairs of this sort, ended over 0.1 eV lower for 3 of 10 structures and as much higher for 1 (by at most 0.6 eV, or 4% of that one's binding against free atoms).", "doubts": ["Some of these results are doubtful; see the notes after them."], "energies_eV": {"energy per atom over the bulk metal": {"r²SCAN+rVV10": 1.64, "PBEsol": 1.64, "rev-vdW-DF2": 1.67}, "binding per atom, against free atoms": {"r²SCAN+rVV10": 4.15, "PBEsol": 5.04, "rev-vdW-DF2": 4.44}}, "structures_in_r²SCAN+rVV10": {"surface_cell_ang": [[11.87, 0.0], [-4.94, 11.03]], "lowest": {"shape": "planar", "distances_between_neighbours_ang": [2.52, 2.6, 2.67], "each_atom's_nearest_in_the_slab_ang": ["O 2.22, Cl 2.42, Cl 2.51", "Cl 2.35, Cl 2.53, Hf 2.55", "O 2.09, Cl 2.30, Cl 2.38"], "heights_over_the_clean_slab's_highest_atom_but_H_ang": [-0.65, -0.72, -0.24], "slab_bonds_parted": {"Cl–Hf": 4}, "largest_move_of_a_slab_atom_but_H_ang": 2.61, "bader_charge_e": 0.12, "atoms'_Hirshfeld_moments_muB": [0.6, -0.1, 0.4], "moment_of_the_cell_muB": 1.0, "highest_filled_and_lowest_empty_level_on_the_mesh_from_the_vacuum_eV": [-5.94, -4.72], "binding_within_the_cluster_lifted_off_and_frozen_eV": 5.2, "binding_of_that_frozen_cluster_to_the_slab_eV": 7.23, "distance_to_its_periodic_image_ang": 9.7, "atoms_from_its_middle_ang": ["Rh 0.84 1.29 -0.12", "Rh 0.63 -1.30 -0.18", "Rh -1.47 0.01 0.30"], "nearest_slab_atoms_ang": ["O -2.61 -0.30 -1.43", "O 0.38 1.78 -2.23", "Cl 0.05 0.39 1.98", "Cl -0.16 -3.51 -0.04", "Cl -2.88 1.90 0.61", "Cl 3.21 1.51 0.70", "Cl 2.94 -2.05 0.49", "Hf 1.56 -0.07 -2.21", "Hf -1.61 1.46 -1.83", "Cl 0.59 3.93 -0.08", "Hf -1.72 -2.15 -1.54", "O 2.02 -2.01 -2.79", "Hf 1.76 3.40 -2.35", "Cl -3.73 -2.42 0.10"]}}, "lone_adatom": {"in_r²SCAN+rVV10": {"each_atom's_nearest_in_the_slab_ang": ["Cl 2.30, Cl 2.42, Hf 2.47, Cl 2.62"], "heights_over_the_clean_slab's_highest_atom_but_H_ang": [-0.48], "slab_bonds_parted": {"Cl–Hf": 1}, "largest_move_of_a_slab_atom_but_H_ang": 1.3, "bader_charge_e": 0.15, "atoms'_Hirshfeld_moments_muB": [0.8], "moment_of_the_cell_muB": 1.0, "highest_filled_and_lowest_empty_level_on_the_mesh_from_the_vacuum_eV": [-5.96, -4.23]}}, "free_atom's_unpaired_electrons": {"r²SCAN+rVV10": 3.0, "PBEsol": 3.0, "rev-vdW-DF2": 3.0, "HSE06+D3(BJ)": 3.0}, "bulk_metal_cohesive_energy_eV": {"r²SCAN+rVV10": 5.79, "PBEsol": 6.67, "rev-vdW-DF2": 6.11}, "clean_slab_in_r²SCAN+rVV10": {"band_edges_from_the_vacuum_on_a_2x2_mesh_through_Gamma_eV": [-7.85, -4.4]}, "other_runs": "Those of the lone adatom, the clean slab and the other references are in this pair's record of two atoms, and each smaller cluster's in its own.", "notes_on_the_results": {"doubts": ["Under the lone adatom, a slab atom over 4.5 Å away moved by 0.4 Å, so its energy may include a change of the surface itself.", "An atom of the lowest cluster of 2 lies 0.8 Å below the slab's highest atom but H, and so in the surface or a hollow of it.", "An atom of the lowest cluster lies 0.7 Å below the slab's highest atom but H, and so in the surface or a hollow of it.", "Where a surface reacts, a wider search often finds a lower lone adatom, and this one has had none. So no binding of a lone adatom, or against one, is given.", "On the learned potentials, bonds of the slab parted under 91% of the clusters of four that were let down on it. Such structures are many, so a lower one may well have been missed, for the lone adatom too."]}, "run_times": ["relaxations with a learned potential, and not DFT, 2 runs (123 atoms): 10 to 19 s each on one shared H100.", "search for a cluster's structures on the learned potential PET-MAD-S v1.6.0 (123 atoms): 2,160 s on 8 vCPUs (AMD EPYC).", "search for a cluster's structures on the learned potential PET-OMat-S v1.0.0 (123 atoms): 1,566 s on 8 vCPUs (AMD EPYC).", "r²SCAN+rVV10 points of a first look at a cluster, in the DFT code, 4 runs (123 atoms): 602 to 708 s each on 8 vCPUs (AMD EPYC 9755, Intel Xeon).", "r²SCAN+rVV10 points of a first look at a cluster (first steps chosen on PET-MAD-S v1.6.0, corrected to them), in the DFT code, 2 runs (123 atoms): 483 to 1,008 s each on 8 vCPUs (AMD EPYC, AMD EPYC 9755).", "r²SCAN+rVV10 points of a first look at a cluster (first steps chosen on PET-OMat-S v1.0.0, corrected to them), in the DFT code, 2 runs (123 atoms): 417 to 428 s each on 8 vCPUs (AMD EPYC, Intel Xeon).", "r²SCAN+rVV10 points that relax a cluster (first steps chosen on PET-OMat-S v1.0.0, corrected to them), in the DFT code, 2 runs (123 atoms): 356 to 902 s each on 8 vCPUs (AMD EPYC 9755).", "r²SCAN+rVV10 points that relax a cluster, with the search for lower states (first steps chosen on PET-OMat-S v1.0.0, corrected to them), in the DFT code (123 atoms): 1,893 s on 16 vCPUs (Intel Xeon 6975P-C).", "PBEsol points that relax a cluster, with the search for lower states (first steps chosen on PET-OMat-S v1.0.0, corrected to them), in the DFT code (123 atoms): 692 s on 16 vCPUs (AMD EPYC).", "rev-vdW-DF2 points that relax a cluster, with the search for lower states (first steps chosen on PET-OMat-S v1.0.0, corrected to them), in the DFT code (123 atoms): 1,406 s on 16 vCPUs (Intel Xeon).", "r²SCAN+rVV10 single points of a cluster lifted off its slab, with the search for lower states, in the DFT code (3 atoms): 495 s on 8 vCPUs (Intel Xeon)."]}